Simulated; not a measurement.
{"material": "P6₃/mmc Lu(10-10) on P-4m2 AlInP₂(100) [zincblende (110)]", "family": "metals on semiconductors and insulators", "design": {"substrate": "AlInP2", "film": "Lu", "fit": 1}, "method": "One abrupt interface between two stoichiometric slabs in vacuum, at 0 K, with the film strained to the substrate. Indices are on the axes of each space group's standard setting. Each crystal was relaxed beforehand in r²SCAN+rVV10 in VASP. The learned potential PET-MAD ranked its faces and endings, and with D3 chose the arrangement, and but for magnetic metals and some other magnets set the film's thinning and inner displacements and each slab's far face, which DFT holds as they are. r²SCAN+rVV10 in our DFT code (PAW, 480 eV, dipole correction) relaxed up to 6 Å on each side of the interface, and the same atoms of each slab alone, for up to three pairs of endings. The values are those of the pair with the highest work of separation less the cost of its two cuts, which is the potential's less what the bare slabs gain in DFT. Band edges are those of the unstrained bulk crystals in HSE06, plus any spin–orbit shift from r²SCAN in VASP, lined up by the atoms' potentials in each slab's middle, and followed to the interface along any field there.", "check_against_measurements": {"summary": "The barriers were compared with published measurements on 249 pairs, whatever face was measured and with a pair's two barriers related by its measured gap, and were 0.45 eV off for electrons and 0.53 for holes (root mean square), with the largest misses on wide gaps. Their differences between two substrates under one metal beat predicting none, though for electrons only narrowly without the gaps of over 5 eV, but those between two metals on one substrate didn't: they were 0.44 eV off against 0.38, though 70% of those measured at 0.2 eV or more had the right sign. The works were compared with those of 62 pairs, mostly from liquid drops on ceramics or glass and then raised by 28% (the median by which the solid metals' calculated surface energies exceed their liquids' measured surface tensions), and were 0.76 J/m² too high on average, most of all on nitrides, SiC and diamond, and their differences were worse than predicting none (1.04 against 0.54 J/m²). The dipole is unchecked. Where two metals' barriers were calculated to differ by 0.65 eV or more, the measured difference was typically a third of that, so a ranking of metals is the calculation's, and may not hold in real contacts. The 25 electron barriers that were calculated at 0.6 eV or less, with 1.5 eV or more for holes, were 0.5 eV too low on average. About a fifth of the library was added after this comparison: most of its magnets, ordered alloys and semimetals, every crystal of over 24 atoms, and those with Pr, Nd or a noble gas. Eleven electron barriers with those metals, seven of them Cr's, were then 0.77 eV off, or 0.43 without Cr on BN, which was 2.2 eV too low. Three more were stopped unfinished.", "properties": {"electron barrier": {"bar": "missed, with an error in a change of substrate of 0.63 eV, against a bar of 0.40 and 1.31 for predicting no change", "least_change_taken_as_resolved": "0.65 eV"}, "hole barrier": {"bar": "missed, with an error in a change of substrate of 0.80 eV, against a bar of 0.40 and 1.71 for predicting no change", "least_change_taken_as_resolved": "0.8 eV"}}, "failed": {"a barrier's change between two metals on one substrate": "an error of 0.44 eV, against a bar of 0.40 and 0.38 for predicting no change", "work of separation": "an error in a change of 1.04 J/m², against a bar of 0.45 and 0.54 for predicting no change"}}, "known_limit": "Against measurements of liquid metals on crystals with a gap, this method's works of separation did worse than predicting no change. They are those of ideal, clean faces, and can be many times the measured ones, above all on diamond, SiC and nitrides. Where our DFT code holds a lanthanide's 4f shell in the core, it uses pslibrary's PAW files with an added f projector. That projector was set by agreement with VASP, so a repeat in VASP isn't wholly independent.", "warnings": ["Under this face, AlInP₂'s ordered cell has planes with unlike shares of In and Al, where a random alloy's are alike. So its bare levels and the values belong to this ordering and ending, and needn't be the alloy's.", "The 4f electrons of Lu are held in the core, as for a trivalent atom, by pslibrary's PAW files with an added f projector that was set by agreement with VASP.", "AlInP₂ is a small ordered cell, which stands for a crystal whose mixed atoms are usually disordered. Its gap and band edges may differ from a random one's by a few tenths of an eV.", "Nothing tests how far the two crystals would react in time, or whether this interface could be grown. Other faces, endings or oxygen contents can give very different values."], "caution": "Some of these results are doubtful; see the notes after them.", "substrate": {"formula": "AlInP2", "space_group": "P-4m2", "lattice_lengths_A": [4.0, 4.0, 5.688], "face": "(100)", "cells_in_the_ending": 1, "outer_planes_before_relaxing": "InP, AlP at 2.0 Å", "on_the_relaxed_bare_face": "each element's outermost atom lies at a depth of 0.0 Å for P, 0.6 Å for In and 2.1 Å for Al", "hse06_gap_eV": 2.19, "r2scan_rvv10_gap_without_spin_orbit_coupling_eV": 1.84, "spin_orbit_coupling_included": true, "bare_ionisation_energy_eV": 5.78, "bare_electron_affinity_eV": 3.59}, "film": {"formula": "Lu", "space_group": "P6_3/mmc", "lattice_lengths_A": [3.5, 3.5, 5.46], "face": "(10-10)", "cells_in_the_ending": 1, "outer_planes_before_relaxing": "Lu, Lu at 1.0 Å", "note": "The lattice lengths are the unstrained crystal's, and the bare levels the strained film's.", "bare_work_function_eV": 3.66}, "fit": "6 cells of Lu(10-10) on 5 of AlInP₂(100), with [1-210] along [011], in 113.7 Å² and 148 atoms; the film is strained by +2.9% and −3.6% in the plane and +0.4% along its normal", "values": {"electron_barrier_eV": 0.91, "hole_barrier_eV": 1.28, "work_of_separation_J_per_m2": 2.48, "shortest_distance_across_A": 2.64, "interface_dipole_eV": -0.84}, "standard_errors": {}, "definitions": {"electron_barrier_eV": "The substrate's conduction edge less the Fermi level.", "hole_barrier_eV": "The Fermi level less the substrate's valence edge.", "work_of_separation_J_per_m2": "The energy to part the interface into two relaxed slabs, with the film still strained.", "shortest_distance_across_A": "The shortest distance between an atom of the substrate and one of the film.", "interface_dipole_eV": "How far joining raises the film's levels against the substrate's, from where a common vacuum level puts them."}, "search": ["the learned potential PET-MAD, with D3's dispersion, relaxed 32 placings of 2 pairs of endings, and has a work of separation of 2.42 J/m² for this one", "AlInP₂ ends, before relaxing and in one cell of its face, in InP, AlP at 2.0 Å", "Lu ends, before relaxing and in one cell of its face, in Lu, Lu at 1.0 Å", "AlInP₂'s indices are on its ordered cell's axes, and its (100) is the (110) face of its parent zincblende"], "other_endings": ["in the same DFT with AlInP₂ ending in AlP, InP at 2.0 Å, which ranks 0.11 J/m² behind: electron barrier 0.53 eV, hole barrier 1.66 eV, dipole −0.63 eV and work of separation 2.37 J/m², with a bare ionisation energy of 5.94 eV for AlInP₂ and Lu–P nearest across (its joined cell's furthest atom, of Al, moved 2.48 Å; less sure, for a rearranged joined cell)"], "bonding": "shortest distance across 2.64 Å (Lu–P, the film's atom first); contacts within 1.17 times their covalent radii and 0.7 Å of both atoms' shortest: Lu–P 12.3 per nm² at 2.64–3.20 Å, Lu–In 14.9 per nm² at 2.83–3.50 Å", "structure": {"cell_A": [[4.0, 5.688, 0.0], [-11.999, 11.376, 0.0], [0.0, 0.0, 43.2]], "symbols": "Al P In P Al P In P Al P In P Al P In P Al P In P Al P In P Al P In P Al P In P Al P In P Al P In P Al P In P Al P In P Al P In P Al P In P Al P In P Al P In P Al P In P Al P In P Al P In P Al P In P Al P In P Al P In P Al P In P Al P In P Al P In P Lu Lu Lu Lu Lu Lu Lu Lu Lu Lu Lu Lu Lu Lu Lu Lu Lu Lu Lu Lu Lu Lu Lu Lu Lu Lu Lu Lu Lu Lu Lu Lu Lu Lu Lu Lu Lu Lu Lu Lu Lu Lu Lu Lu Lu Lu Lu Lu", "substrate_atoms": 100, "positions_from_the_learned_potential_A": [[-6.0, 13.85, 7.35], [-8.0, 12.82, 6.67], [-8.0, 11.4, 8.8], [-10.0, 9.85, 8.97], [-6.0, 14.2, 10.94], [-8.0, 12.9, 10.89], [-8.0, 11.38, 12.92], [-10.0, 9.83, 12.92], [-6.0, 14.22, 14.91], [-8.0, 12.93, 14.91], [-8.0, 11.38, 16.91], [-10.0, 9.83, 16.91], [-6.0, 14.22, 18.91], [-8.0, 12.93, 18.91], [-7.98, 11.32, 20.85], [-10.03, 9.88, 20.81], [-6.09, 14.23, 22.71], [-8.02, 12.83, 22.87], [-8.09, 11.19, 24.85], [-6.25, 15.31, 24.8], [-2.0, 8.16, 7.35], [-4.0, 7.14, 6.67], [-4.0, 5.71, 8.8], [-2.0, 9.85, 8.97], [-2.0, 8.52, 10.94], [-4.0, 7.21, 10.89], [-4.0, 5.69, 12.92], [-2.0, 9.83, 12.92], [-2.0, 8.53, 14.91], [-4.0, 7.24, 14.91], [-4.0, 5.69, 16.91], [-2.0, 9.83, 16.91], [-2.0, 8.53, 18.91], [-4.0, 7.24, 18.91], [-4.02, 5.74, 20.97], [-1.97, 9.81, 21.03], [-1.94, 8.57, 23.13], [-3.97, 7.26, 23.03], [-3.78, 5.88, 25.17], [-1.65, 9.45, 25.43], [-6.0, 8.16, 7.35], [-4.0, 12.82, 6.67], [-4.0, 11.4, 8.8], [-6.0, 9.85, 8.97], [-6.0, 8.52, 10.94], [-4.0, 12.9, 10.89], [-4.0, 11.38, 12.92], [-6.0, 9.83, 12.92], [-6.0, 8.53, 14.91], [-4.0, 12.93, 14.91], [-4.0, 11.38, 16.91], [-6.0, 9.83, 16.91], [-6.0, 8.53, 18.91], [-4.0, 12.93, 18.91], [-3.96, 11.37, 20.95], [-5.96, 9.82, 20.91], [-5.96, 8.63, 22.97], [-4.01, 13.06, 22.86], [-5.0, 12.82, 25.19], [-5.79, 9.97, 24.92], [-10.0, 13.85, 7.35], [-0.0, 1.45, 6.67], [0.0, 0.02, 8.8], [2.0, 4.16, 8.97], [-10.0, 14.2, 10.94], [0.0, 1.53, 10.89], [0.0, 0.0, 12.92], [2.0, 4.14, 12.92], [2.0, 2.84, 14.91], [-0.0, 1.55, 14.91], [0.0, 0.0, 16.91], [2.0, 4.14, 16.91], [2.0, 2.84, 18.91], [-0.0, 1.55, 18.91], [3.93, 5.64, 20.84], [1.96, 4.08, 20.95], [-10.03, 14.09, 22.92], [-0.05, 1.46, 22.82], [3.63, 5.96, 25.02], [1.88, 3.65, 25.12], [-2.0, 2.47, 7.35], [-0.0, 7.14, 6.67], [0.0, 5.71, 8.8], [-2.0, 4.16, 8.97], [-2.0, 2.83, 10.94], [0.0, 7.21, 10.89], [-0.0, 5.69, 12.92], [-2.0, 4.14, 12.92], [-2.0, 2.84, 14.91], [-0.0, 7.24, 14.91], [-0.0, 5.69, 16.91], [-2.0, 4.14, 16.91], [-2.0, 2.84, 18.91], [-0.0, 7.24, 18.91], [0.01, 5.69, 20.89], [-2.01, 4.2, 20.86], [-1.94, 2.88, 22.79], [0.07, 7.28, 22.87], [0.32, 5.67, 24.81], [-1.78, 4.07, 24.79], [-8.13, 9.47, 36.53], [-9.47, 12.31, 35.5], [-5.13, 13.73, 33.65], [-10.47, 10.89, 32.62], [-8.12, 9.56, 30.65], [-9.36, 12.49, 29.67], [-5.01, 13.75, 27.97], [-10.2, 10.95, 27.11], [-3.47, 6.62, 36.53], [-4.8, 9.46, 35.5], [-4.47, 5.2, 33.65], [-5.81, 8.04, 32.62], [-3.46, 6.54, 30.67], [-4.82, 9.4, 29.64], [-4.63, 5.11, 27.95], [-5.9, 7.94, 26.69], [-6.13, 12.31, 36.53], [-7.47, 15.15, 35.5], [-7.13, 10.89, 33.65], [-8.47, 13.73, 32.62], [-6.09, 12.33, 30.71], [-7.48, 15.17, 29.67], [-6.93, 10.97, 27.69], [-8.1, 13.89, 26.44], [-1.47, 9.47, 36.53], [-6.8, 6.62, 35.5], [-2.47, 8.05, 33.65], [-3.81, 10.89, 32.62], [-1.55, 9.41, 30.72], [-6.82, 6.58, 29.73], [-2.59, 7.95, 27.74], [-3.74, 10.67, 26.7], [-0.8, 0.93, 36.53], [-2.14, 3.77, 35.5], [2.2, 5.2, 33.65], [0.86, 8.04, 32.62], [-0.72, 0.93, 30.55], [-2.21, 3.62, 29.69], [2.14, 5.29, 27.57], [0.64, 8.18, 26.45], [1.2, 3.78, 36.53], [-0.14, 6.62, 35.5], [0.2, 2.36, 33.65], [-1.14, 5.2, 32.62], [1.15, 3.84, 30.54], [-0.14, 6.69, 29.7], [0.27, 2.41, 27.42], [-1.37, 5.17, 27.19]], "relaxed_positions_A": [[-6.0, 13.85, 7.35], [-8.0, 12.82, 6.67], [-8.0, 11.4, 8.8], [-10.0, 9.85, 8.97], [-6.0, 14.2, 10.94], [-8.0, 12.9, 10.89], [-8.0, 11.38, 12.92], [-10.0, 9.83, 12.92], [-6.0, 14.22, 14.91], [-8.0, 12.93, 14.91], [-8.0, 11.38, 16.91], [-10.0, 9.83, 16.91], [-6.0, 14.22, 18.91], [-8.0, 12.93, 18.91], [-7.98, 11.34, 20.88], [-10.02, 9.87, 20.8], [-6.06, 14.21, 22.69], [-8.01, 12.86, 22.88], [-8.0, 11.21, 24.84], [-6.35, 15.51, 24.63], [-2.0, 8.16, 7.35], [-4.0, 7.14, 6.67], [-4.0, 5.71, 8.8], [-2.0, 9.85, 8.97], [-2.0, 8.52, 10.94], [-4.0, 7.21, 10.89], [-4.0, 5.69, 12.92], [-2.0, 9.83, 12.92], [-2.0, 8.53, 14.91], [-4.0, 7.24, 14.91], [-4.0, 5.69, 16.91], [-2.0, 9.83, 16.91], [-2.0, 8.53, 18.91], [-4.0, 7.24, 18.91], [-4.03, 5.74, 20.96], [-1.98, 9.81, 21.03], [-1.95, 8.55, 23.13], [-3.99, 7.27, 22.98], [-3.8, 5.97, 25.16], [-1.63, 9.39, 25.44], [-6.0, 8.16, 7.35], [-4.0, 12.82, 6.67], [-4.0, 11.4, 8.8], [-6.0, 9.85, 8.97], [-6.0, 8.52, 10.94], [-4.0, 12.9, 10.89], [-4.0, 11.38, 12.92], [-6.0, 9.83, 12.92], [-6.0, 8.53, 14.91], [-4.0, 12.93, 14.91], [-4.0, 11.38, 16.91], [-6.0, 9.83, 16.91], [-6.0, 8.53, 18.91], [-4.0, 12.93, 18.91], [-3.98, 11.38, 20.99], [-5.97, 9.83, 20.9], [-5.99, 8.61, 22.95], [-4.01, 13.01, 22.98], [-4.88, 13.38, 25.41], [-5.78, 9.93, 24.88], [-10.0, 13.85, 7.35], [-0.0, 1.45, 6.67], [0.0, 0.02, 8.8], [2.0, 4.16, 8.97], [-10.0, 14.2, 10.94], [0.0, 1.53, 10.89], [0.0, 0.0, 12.92], [2.0, 4.14, 12.92], [2.0, 2.84, 14.91], [0.0, 1.55, 14.91], [0.0, 0.0, 16.91], [2.0, 4.14, 16.91], [2.0, 2.84, 18.91], [0.0, 1.55, 18.91], [3.94, 5.64, 20.87], [1.97, 4.08, 20.99], [-10.04, 14.11, 23.01], [-0.06, 1.52, 22.81], [3.67, 6.35, 25.15], [1.72, 3.42, 25.34], [-2.0, 2.47, 7.35], [-0.0, 7.14, 6.67], [0.0, 5.71, 8.8], [-2.0, 4.16, 8.97], [-2.0, 2.83, 10.94], [0.0, 7.21, 10.89], [0.0, 5.69, 12.92], [-2.0, 4.14, 12.92], [-2.0, 2.84, 14.91], [0.0, 7.24, 14.91], [0.0, 5.69, 16.91], [-2.0, 4.14, 16.91], [-2.0, 2.84, 18.91], [0.0, 7.24, 18.91], [0.02, 5.7, 20.91], [-2.02, 4.22, 20.82], [-1.96, 2.92, 22.76], [0.07, 7.29, 22.88], [0.52, 5.63, 24.77], [-1.82, 4.23, 24.71], [-8.08, 9.45, 36.71], [-9.42, 12.29, 35.68], [-5.08, 13.72, 33.83], [-10.42, 10.88, 32.8], [-8.06, 9.53, 30.82], [-9.34, 12.39, 29.81], [-4.96, 13.68, 28.22], [-10.09, 10.87, 27.05], [-3.42, 6.61, 36.71], [-4.75, 9.45, 35.68], [-4.42, 5.19, 33.83], [-5.75, 8.03, 32.8], [-3.39, 6.54, 30.73], [-4.73, 9.47, 29.68], [-4.59, 5.12, 27.94], [-5.85, 8.0, 26.74], [-6.08, 12.3, 36.71], [-7.42, 15.14, 35.68], [-7.08, 10.88, 33.83], [-8.42, 13.72, 32.8], [-6.05, 12.32, 30.89], [-7.49, 15.18, 29.74], [-6.9, 10.94, 27.7], [-8.02, 13.9, 26.42], [-1.42, 9.45, 36.71], [-6.75, 6.61, 35.68], [-2.42, 8.03, 33.83], [-3.75, 10.88, 32.8], [-1.47, 9.4, 30.82], [-6.69, 6.56, 29.85], [-2.58, 7.98, 27.75], [-3.76, 10.79, 26.47], [-0.75, 0.92, 36.71], [-2.08, 3.76, 35.68], [2.25, 5.19, 33.83], [0.91, 8.03, 32.8], [-0.72, 0.92, 30.74], [-2.14, 3.63, 29.72], [2.2, 5.26, 27.61], [0.74, 8.19, 26.34], [1.25, 3.76, 36.71], [-0.08, 6.61, 35.68], [0.25, 2.35, 33.83], [-1.09, 5.19, 32.8], [1.18, 3.81, 30.69], [-0.11, 6.65, 29.74], [0.36, 2.31, 27.71], [-1.27, 5.14, 27.13]], "largest_force_eV_per_A": 0.073}, "notes_on_the_results": {"warnings": ["The joined cell has rearranged, moving an atom of In in AlInP₂ by 2.2 Å, and another search could end elsewhere."]}, "run_times": ["structure search with the learned potential PET-MAD and D3 (148 atoms): 256 s on 16 vCPUs (AMD EPYC).", "r²SCAN+rVV10 potentials and edges of a bulk crystal in our DFT code (4 atoms): 5 s on 16 vCPUs (AMD EPYC).", "HSE06 band edges of a bulk crystal in our DFT code (4 atoms): 7 s on 16 vCPUs (AMD EPYC).", "r²SCAN+rVV10 relaxation of a slab in our DFT code, 4 runs (48 to 148 atoms): 102 to 4,568 s each on 16 vCPUs (AMD EPYC, Intel Xeon).", "r²SCAN+rVV10 single point of a slab in our DFT code, 3 runs (48 to 148 atoms): 253 to 4,121 s each on 16 vCPUs (Intel Xeon).", "r²SCAN+rVV10 relaxation of a slab in our DFT code, 2 runs (100 atoms): 63 to 114 s each on 16 vCPUs (Intel Xeon).", "r²SCAN+rVV10 single point of a slab in our DFT code, 2 runs (100 atoms): 81 to 111 s each on 16 vCPUs (AMD EPYC, Intel Xeon)."]}